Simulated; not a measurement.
{"formula": "SrY6OsBr12", "space_group": "R-3", "property": "orbital make-up of the electronic states", "method": {"name": "r²SCAN+rVV10, with Löwdin's projections of the states", "program": "our DFT code", "known_error": "In our tests on 61 crystals, our DFT code and VASP agreed within 0.05 eV on a centre and 1 point on a share nine times in ten, but another choice of orbitals often changes a share by 10 to 60% of itself, and typically moves a centre by 0.1 eV, or by 0.3 for an early metal's d and 0.7 for a metal's p."}, "notes": ["Our DFT code projects the states on free atoms' orbitals, made orthogonal by Löwdin's method, and our own script averages over energy, so counts and shares are approximate.", "A shell's centre is the mean energy of the middle 80% of its filled states, over all its element's atoms, and its marks are the means around their 10% and 90% points. Its count includes its share of the bonds, so a formally empty shell has one too.", "Energies are from the Fermi level, and states are counted down to −12 eV, or −17 for Y 4d and Br 4p. A shell may have gaps between its marks, so its centre is a mean and needn't be a level. Weight in a distant band can pull a mark far out, and the centre too.", "Densities of states are of both spins, and are converged to about 5%, except beside narrow peaks and in dips. Those at the Fermi level are averaged over about 0.1 eV, so beside a steep edge they take in its tail.", "The rest of the states lies in shells that aren't named, such as most elements' outer s, or in no orbital, as between the atoms. Most metals' empty p shells aren't projected on, so their neighbours' counts and shares take in part of that weight.", "The empty d shell of Sr is projected on for the shares, and not for the counts.", "The d shells of Sr and Y are wide enough to take in part of the neighbours' states, so their weight in the filled states and at the Fermi level can be too high.", "These states are calculated without spin–orbit coupling, which would split Br 4p and Os 5d.", "The remaining notes are on the crystal's structure and ground state.", "Without a U, r²SCAN+rVV10 can turn an insulating oxide or halide with moments into a metal.", "r²SCAN+rVV10 can give a metal moments that are too large, or that the real one lacks, and can choose the wrong order."], "values": {"filled_shells": {"Y 4d": {"electrons_per_atom": 1.8, "centre_eV": -3.39, "lower_mark_eV": -5.9, "upper_mark_eV": -0.4}, "Os 5d": {"electrons_per_atom": 7.0, "centre_eV": -2.45, "lower_mark_eV": -2.8, "upper_mark_eV": -2.2}, "Br 4p": {"electrons_per_atom": 5.4, "centre_eV": -5.21, "lower_mark_eV": -6.2, "upper_mark_eV": -4.3}}, "states_at_the_fermi_level_per_eV_per_atom": 0.22, "mean_states_per_eV_per_atom_in_ranges_from_the_fermi_level": {"−1.5 to 0 eV": 0.13, "−0.3 to 0 eV": 0.17, "0 to 0.3 eV": 0.33, "0 to 1.5 eV": 0.23}, "shares_at_the_fermi_level_percent": {"Y 4d": 75, "Br 4p": 6, "Sr 4d": 1, "Os 5d": 1, "the rest": 18}, "states_at_the_fermi_level_per_eV_per_atom_of_its_element": {"Sr 4d": 0.03, "Y 4d": 0.55, "Os 5d": 0.023, "Br 4p": 0.022}}, "structure": {"cell": {"a": 14.527, "c": 10.46}, "sites": [["Sr", "3a", 0, 0, 0], ["Y", "18f", 0.0439, 0.1685, 0.3552], ["Os", "3b", 0, 0, 0.5], ["Br", "18f", 0.0166, 0.5836, 0.1599], ["Br", "18f", 0.0488, 0.1819, 0.8199]], "relaxed_in": "r²SCAN+rVV10", "starting_structure": "a guess, made by putting other elements into a known structure and scaling its cell"}, "ground_state": {"method": "r²SCAN+rVV10", "program": "our DFT code", "energy_above_hull_meV_per_atom": 1, "magnetic_order": "ferromagnetic", "kind_of_order_is_decided_in_this_method": false}, "notes_on_the_results": {"notes": ["Within 1.5 eV of the Fermi level the density of states, per eV and atom and averaged over about 0.1 eV, is highest (0.84) at the upper end of that range. Unaveraged, it is under 0.002, as in a gap or a very light band, from about −2.12 to −0.82 eV.", "The remaining notes are on the crystal's structure and ground state.", "The ground state's Fermi level lies about 0.3 eV below a gap of about 0.5 eV, with 2 holes between them for every 20 atoms.", "Spin–orbit coupling takes the ground state's density of states at the Fermi level from 0.22 to 0.14 per eV per atom."]}, "run_times": {"this_property": ["Our DFT code, r²SCAN+rVV10 single point with density of states, 2 runs (20 atoms, 5×5×5 k-mesh, 8×8×8 k-mesh for the density of states, spin-polarised): 80 s to 3.2 min each on 16 vCPUs.", "Of these, the runs added for the analysis of the shells (methods run: r²SCAN+rVV10) used 21 vCPU-minutes.", "Of these, the runs added for the analysis of the Fermi level (methods run: r²SCAN+rVV10) used 51 vCPU-minutes.", "A calculation may also rest on runs that weren't added for it."]}}